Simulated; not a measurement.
{"film": "amorphous In–Ga oxide (In:Ga = 3:1)", "defect": "one added O", "series": "Added O atoms in amorphous In–Ga oxide (In:Ga = 3:1), from site to site", "method": "Plane-wave PAW DFT in our DFT code, at the one k-point (¼, ¼, ¼) and at the film's own fixed lattice. r²SCAN found the structures, with the middle of a smooth cutoff at 330 eV in the searches and then at 540 eV. HSE06, DD-PBE0 and HISS are single points at those structures, at 510 eV. DD-PBE0 has 1/ε∞ = 0.255 of exact exchange, by the film's calculated ε∞, and HISS is a double range-separated hybrid. An even number of electrons was relaxed without spin, and then tested for a lower magnetic state in r²SCAN, but in the hybrids only at a peroxide's saddles with a narrow gap. \"HSE06, relaxed\" is no single point, but has each structure converged again in HSE06. At each charge DFT relaxed starting structures about the site. Where a first round of those gave a form of the wanted sort, with an even number of electrons, a learned potential proposed more. The lowest form of that sort was taken, which needn't be the lowest in the cell. Where hops were searched, it then settled, step by step, into any lower minimum that it reaches with its charge kept, either over less than 0.2 eV or, if that minimum is no hop away, by a way no higher than its lowest hop. The film wasn't annealed about it. At −2 the added O is an oxide ion like the rest, and is taken to be the one that is left over when all O are matched to the perfect film's sites by the least movement. At 0 two O are bonded, as a peroxide. The first starts lay within about 3.5 Å of the chosen O, and were followed wherever they relaxed to. The charge −1, which has one hole within 4.2 Å of the added O, was searched from their forms. A single hole counts as trapped if two atoms have at least 0.45 of its spin in r²SCAN, by Hirshfeld's moments. r²SCAN tends to spread a hole, and to distort the film too little about it. It may find none where a hybrid would, and the hybrids' single points may bind one too weakly. That, or a missed form, would make the correlation energy U too low. So a hole was also relaxed in HSE06 directly, with the metals pushed back from one O near the defect, and the spin set there. It began from r²SCAN's lowest minimum, or from the form with no hole, and r²SCAN's starts may include its result. In \"HSE06, relaxed\", levels and comparisons between sites take the lower of the two forms, unless that hole went over 4.2 Å away. Where it's over 0.1 eV the lower, those comparisons leave out the other methods' values that involve this charge, as a film's means always do. They leave out those values in every method where HSE06's hole didn't stay at the defect, and r²SCAN's lies over 0.2 eV above one that spread or went elsewhere. A hop moves the defect by over 1.5 Å, or changes which anions are bonded to each other. It keeps its charge all the way, and in r²SCAN has a barrier back of at least 0.15 eV. Ways on which the charge leaves for a band weren't aimed at, and don't count. An oxide ion often moves by pushing on the next, so any O within 3 Å of it may make that move. But where the spare's own place moves no more than 1.5 Å, it's called a rearrangement, and isn't ranked among the ion's hops. A peroxide's paths were searched without spin, so a lower one on which its two holes part would be missed. A hop's barrier is r²SCAN's highest saddle over the start, with no zero-point energy or correction for images. Where it has several, those within 0.1 eV of that one were tested too, and some lower ones, as where its prefactor is large. So was every saddle at which a peroxide's bond is over 1.6 Å long, or shared with a third O, as the hybrids raise those. Its rate adds the waiting time over any of them that lengthens the wait by a quarter or more in some method. An untested one may still be the slowest. A rate is along that one way, and counts no time in any minimum but the start. A hop's end may fall further. A single hop may be undone, so these aren't the activation energies of diffusion. Climbing-image nudged elastic bands (NEBs) ran towards the likeliest neighbouring minima. A saddle was sought at each hump, and any that converged was relaxed down both sides, until saddles, or NEBs with no hump, joined the two ends, or a few rounds had run. The lowest hops found are given, with each sort of end in turn. Rates are from harmonic transition-state theory with quantum modes and no thermal expansion, times Skodje and Truhlar's tunnelling factor for a parabolic barrier. A prefactor is one saddle's rate divided by exp(−barrier/kT), so it includes the zero-point energy, which the barrier leaves out. Every method's rate has r²SCAN's prefactor, in which any other mode within 15 cm⁻¹ of zero counts as 15. The modes are the whole cell's, at the lower cutoff. Structures and charges are r²SCAN's. A way that was still unjoined after a few rounds of NEBs was dropped, unless those put it under every joined hop, in which case more were run. In, Ga and Zn count as bonded to O, F or N within 2.65, 2.35 and 2.5 Å, and to Cl within 0.35 more. Two anions are bonded within 2.1 Å, or 2.3 with Cl. A metal's count of O leaves out an added O₂. Its bond to O is broken or made if it passes that length by 0.15 Å on both sides.", "film's_making": "The film is modelled by 8 cubic, periodic and stoichiometric cells of 180 atoms, with no surface and no hydrogen of their own. A learned potential cooled each from a melt, at 10 K/ps from 1,900 to 700 K, at no pressure. r²SCAN relaxed the cells to zero pressure, though a cube keeps a shear stress of about 1 GPa, and aged them: it put a vacancy (neutral, and +2) or a proton at each O, or a hydride beside each metal atom, relaxed, undid that and relaxed again, and kept any form that was over 0.04 eV lower with no O–O or metal–metal bond. A wider search can still find lower ones. A sputtered or ALD film isn't made so, and its structure may differ.", "known_errors": "At 14 sites of seven such defects in two compositions, r²SCAN's search was repeated with about twice the starts and paths. Two, of F and Cl in an O's place, found lower starts and hadn't ended. Of the others' 14 lowest barriers, eight stayed within 0.05 eV, and six fell, by 3 to 23%, so a lower hop is often missed. Converged again in cells four times as large, in r²SCAN at the lower cutoff, 13 barriers moved by 0.06 eV (root mean square; 4% of their mean), and one of them by about 20%. Another, which moves 26 atoms, didn't converge there. At the same structures, 94 r²SCAN barriers, none of them O₂'s, differed in VASP by 0.05 eV (root mean square; 4% of their mean), and the oxide ion's by 9%. Against the RPA at the same structures, 131 barriers of F, Cl, N₂ and the oxide ion differed by 8% in r²SCAN, 4% in HSE06, 5% in DD-PBE0 and 14% in HISS (root mean squares, over their mean of 1.3 eV). But 31 of a peroxide were on average 5% under the RPA's in r²SCAN, and 28% over it in HSE06, 33% in DD-PBE0 and 55% in HISS. These defects' prefactors weren't tested, and nor was the harmonic approximation.", "lab_check": "We know of no measured barrier or rate that is surely this defect's, so these values are unchecked.", "cell": {"atoms": "In54 Ga18 O108", "side_Å": 13.26, "film's_density_g/cm³": 6.51}, "site": "cell 7, site 162, an O that was chosen at random, apart from its cell's others", "charges": [{"charge": "−2", "start": {"it_is": "an oxide ion", "its_anions": [{"atom": "O", "its_metals_(and_how_many_O_each_has)": "In at 2.09 Å (6 O), In at 2.13 Å (6 O), In at 2.23 Å (6 O), In at 2.32 Å (6 O)", "Bader_charge_e": -1.3}]}, "other_charges'_lowest_forms,_with_electrons_at_the_conduction_edge": {"0": {"away_Å": 6.7, "over_this_start,_with_that_move_but_no_barrier_eV": {"r²SCAN": 1.46, "HSE06": 1.75, "DD-PBE0": 2.4, "HISS": 2.75, "HSE06, relaxed": 1.79}}, "−1": {"away_Å": 0.2, "over_this_start,_with_that_move_but_no_barrier_eV": {"r²SCAN": 0.74, "HSE06": 1.09, "DD-PBE0": 1.42, "HISS": 1.62, "HSE06, relaxed": 1.12}}}, "search": "22 relaxations at neighbouring places, 25 NEBs and 21 saddles, some of which may be the same", "hops": [{"hop": "the spare oxide ion moves on", "the_spare's_place_moves,_whichever_O_takes_it,_by_Å": 4.69, "saddles_on_the_way": 1, "film's_change": {"furthest_move": "O by 1.69 Å", "move_over_0.5_Å": "6 O and 2 In", "bonds_broken": "5 In–O and 1 Ga–O", "bonds_made": "5 In–O and 1 Ga–O"}, "saddle": {"its_unstable_mode_moves_most": "O", "moving_O's_metals": "In at 2.10 Å (5 O), In at 2.16 Å (6 O), In at 2.23 Å (6 O)", "atoms_within_3.5_Å_of_the_moving_O_xyz": "O 0.00 0.00 0.00; In 0.50 1.38 -1.51; In 2.03 -0.27 0.68; In -1.41 -1.35 1.08; O 0.58 -1.54 2.06; O 2.29 1.44 -0.47; In -0.30 1.86 2.06; O -1.78 -2.17 -0.76; In 0.02 -2.48 -1.63; O 1.61 1.11 2.39; O -1.69 0.13 2.59; O -0.69 0.24 -3.04; O -3.08 0.54 -0.10; O -1.11 3.04 0.48", "imaginary_wavenumber_cm⁻¹": 124}, "end": {"it_is": "an oxide ion", "its_anions": [{"atom": "O", "its_metals_(and_how_many_O_each_has)": "Ga at 1.83 Å (4 O), In at 2.16 Å (5 O), In at 2.28 Å (6 O), In at 2.42 Å (7 O)", "Bader_charge_e": -1.28}]}, "end_over_the_start_eV": {"r²SCAN": 1.02, "HSE06": 1.15, "DD-PBE0": 1.16, "HISS": 1.38, "HSE06, relaxed": 1.15}, "barrier_eV": {"r²SCAN": 1.26, "HSE06": 1.4, "DD-PBE0": 1.41, "HISS": 1.64, "HSE06, relaxed": 1.41}, "barrier's_range_across_methods": {"eV": 0.37, "percent_of_their_mean": 26}, "zero-point_change_eV": -0.05, "rates": {"100 °C": {"prefactor_THz": 72.0, "log10_of_the_rate_per_second": {"r²SCAN": -3.2, "HSE06": -5.0, "DD-PBE0": -5.1, "HISS": -8.3, "HSE06, relaxed": -5.1}, "range_in_decades": 5.1}, "250 °C": {"prefactor_THz": 63.0, "log10_of_the_rate_per_second": {"r²SCAN": 1.6, "HSE06": 0.3, "DD-PBE0": 0.2, "HISS": -2.0, "HSE06, relaxed": 0.3}, "range_in_decades": 3.6}, "400 °C": {"prefactor_THz": 60.0, "log10_of_the_rate_per_second": {"r²SCAN": 4.3, "HSE06": 3.3, "DD-PBE0": 3.2, "HISS": 1.5, "HSE06, relaxed": 3.3}, "range_in_decades": 2.8}}}, {"hop": "the spare oxide ion moves on", "the_spare's_place_moves,_whichever_O_takes_it,_by_Å": 5.71, "saddles_on_the_way": 1, "film's_change": {"furthest_move": "O by 2.32 Å", "move_over_0.5_Å": "8 O, 3 In and 1 Ga", "bonds_broken": "9 In–O and 1 Ga–O", "bonds_made": "8 In–O and 1 Ga–O"}, "saddle": {"its_unstable_mode_moves_most": "O", "moving_O's_metals": "Ga at 1.83 Å (4 O), Ga at 1.83 Å (4 O)", "atoms_within_3.5_Å_of_the_moving_O_xyz": "O 0.00 0.00 0.00; Ga 1.78 -0.27 0.34; Ga -0.36 -0.16 -1.79; Ga -0.66 2.56 0.77; O 0.83 1.04 -2.57; O 0.69 2.07 1.92; O -2.16 0.04 -1.95; O 1.87 -0.99 2.02; O 2.79 1.29 0.18; In -1.36 -1.91 2.03; O 0.20 -1.79 -2.52; O 2.64 -1.47 -0.73; In -3.24 0.53 -0.25; O -2.42 2.10 0.82; O -2.95 -1.31 0.77; O -0.41 3.19 -0.94; O -0.68 -0.48 3.29", "imaginary_wavenumber_cm⁻¹": 34}, "end": {"it_is": "an oxide ion", "its_anions": [{"atom": "O", "its_metals_(and_how_many_O_each_has)": "In at 2.11 Å (6 O), In at 2.11 Å (7 O), In at 2.16 Å (5 O)", "Bader_charge_e": -1.28}]}, "end_over_the_start_eV": {"r²SCAN": 0.93, "HSE06": 1.04, "DD-PBE0": 1.05, "HISS": 1.21, "HSE06, relaxed": 1.05}, "barrier_eV": {"r²SCAN": 1.36, "HSE06": 1.44, "DD-PBE0": 1.45, "HISS": 1.6, "HSE06, relaxed": 1.44}, "barrier's_range_across_methods": {"eV": 0.24, "percent_of_their_mean": 16}, "zero-point_change_eV": -0.06, "rates": {"100 °C": {"prefactor_THz": 4300.0, "log10_of_the_rate_per_second": {"r²SCAN": -2.8, "HSE06": -3.8, "DD-PBE0": -4.0, "HISS": -6.0, "HSE06, relaxed": -3.8}, "range_in_decades": 3.2}, "250 °C": {"prefactor_THz": 4000.0, "log10_of_the_rate_per_second": {"r²SCAN": 2.5, "HSE06": 1.7, "DD-PBE0": 1.6, "HISS": 0.2, "HSE06, relaxed": 1.7}, "range_in_decades": 2.3}, "400 °C": {"prefactor_THz": 3900.0, "log10_of_the_rate_per_second": {"r²SCAN": 5.4, "HSE06": 4.8, "DD-PBE0": 4.7, "HISS": 3.6, "HSE06, relaxed": 4.8}, "range_in_decades": 1.8}}, "notes": ["Its prefactor is unusually large, as the modes are much softer at the saddle. The harmonic rate may be too high.", "Much of the cell rearranges on the way, so its barrier and prefactor may depend strongly on the cell's size."]}], "barriers_of_the_other_hops_that_were_found,_in_r²SCAN_at_the_lower_cutoff_eV": [1.45, 1.93, 2.1, 2.16, 2.45], "notes": ["In r²SCAN, HSE06 and relaxed HSE06, another charge's lowest form lies under the top of every hop that was found, so it may sooner change its charge. Doing so in place may take more."]}, {"charge": "0", "start": {"it_is": "a peroxide ion", "bonds": ["O–O at 1.493 Å"], "its_anions": [{"atom": "O", "its_metals_(and_how_many_O_each_has)": "In at 2.13 Å (6 O), In at 2.32 Å (6 O), In at 2.38 Å (7 O)", "Bader_charge_e": -0.72}, {"atom": "O", "its_metals_(and_how_many_O_each_has)": "In at 2.14 Å (7 O), In at 2.15 Å (5 O)", "Bader_charge_e": -0.7}]}, "other_charges'_lowest_forms,_with_electrons_at_the_conduction_edge": {"−1": {"away_Å": 6.7, "over_this_start,_with_that_move_but_no_barrier_eV": {"r²SCAN": -0.72, "HSE06": -0.65, "DD-PBE0": -0.98, "HISS": -1.12, "HSE06, relaxed": -0.67}}, "−2": {"away_Å": 6.7, "over_this_start,_with_that_move_but_no_barrier_eV": {"r²SCAN": -1.46, "HSE06": -1.75, "DD-PBE0": -2.4, "HISS": -2.75, "HSE06, relaxed": -1.79}}}, "search": "36 relaxations at neighbouring places, 13 NEBs and 16 saddles, some of which may be the same", "hops": [{"hop": "the O–O bond passes to another pair of O", "saddles_on_the_way": 1, "film's_change": {"furthest_move": "O by 1.45 Å", "move_over_0.5_Å": "1 O", "bonds_broken": "1 In–O", "bonds_made": "1 In–O"}, "saddle": {"its_unstable_mode_moves_most": "O", "bonds": ["O–O at 1.804 Å", "O–O at 1.994 Å"], "its_anions": [{"atom": "O", "its_metals_(and_how_many_O_each_has)": "Ga at 1.85 Å (4 O), In at 2.15 Å (6 O), In at 2.27 Å (6 O)", "Bader_charge_e": -1.0}, {"atom": "O", "its_metals_(and_how_many_O_each_has)": "In at 2.11 Å (6 O), In at 2.11 Å (6 O)", "Bader_charge_e": -0.66}, {"atom": "O", "its_metals_(and_how_many_O_each_has)": "In at 2.09 Å (6 O), In at 2.14 Å (5 O), In at 2.35 Å (6 O)", "Bader_charge_e": -1.06}], "moving_O's_metals": "In at 2.11 Å (6 O), In at 2.11 Å (6 O)", "atoms_within_3.5_Å_of_the_moving_O_xyz": "O 0.00 0.00 0.00; O 0.52 -0.53 1.65; O -0.26 0.41 -1.93; In 1.65 1.08 -0.75; In -0.79 -1.92 0.41; O 2.46 -0.91 -0.74; O 1.07 2.38 0.81; In -2.19 1.03 -1.46; O -2.70 -0.85 -0.12; Ga 0.12 0.77 2.90; O -1.31 1.65 2.18; O -0.98 -2.52 -1.59; In 2.37 -1.58 1.34; O 0.98 -3.10 0.63; In -0.15 -1.36 -3.12", "imaginary_wavenumber_cm⁻¹": 312}, "end": {"it_is": "a peroxide ion", "bonds": ["O–O at 1.469 Å"], "its_anions": [{"atom": "O", "its_metals_(and_how_many_O_each_has)": "Ga at 1.86 Å (4 O), In at 2.13 Å (6 O)", "Bader_charge_e": -0.77}, {"atom": "O", "its_metals_(and_how_many_O_each_has)": "In at 2.09 Å (5 O), In at 2.22 Å (6 O)", "Bader_charge_e": -0.66}]}, "end_over_the_start_eV": {"r²SCAN": 0.76, "HSE06": 0.75, "DD-PBE0": 0.75, "HISS": 0.76, "HSE06, relaxed": 0.75}, "barrier_eV": {"r²SCAN": 1.15, "HSE06": 1.49, "DD-PBE0": 1.51, "HISS": 1.78, "HSE06, relaxed": 1.5}, "barrier's_range_across_methods": {"eV": 0.63, "percent_of_their_mean": 42}, "zero-point_change_eV": -0.03, "rates": {"100 °C": {"prefactor_THz": 13.0, "log10_of_the_rate_per_second": {"r²SCAN": -2.4, "HSE06": -7.0, "DD-PBE0": -7.3, "HISS": -10.9, "HSE06, relaxed": -7.2}, "range_in_decades": 8.5}, "250 °C": {"prefactor_THz": 11.0, "log10_of_the_rate_per_second": {"r²SCAN": 2.0, "HSE06": -1.3, "DD-PBE0": -1.5, "HISS": -4.1, "HSE06, relaxed": -1.4}, "range_in_decades": 6.0}, "400 °C": {"prefactor_THz": 11.0, "log10_of_the_rate_per_second": {"r²SCAN": 4.4, "HSE06": 1.9, "DD-PBE0": 1.7, "HISS": -0.3, "HSE06, relaxed": 1.8}, "range_in_decades": 4.7}}}], "barriers_of_the_other_hops_that_were_found,_in_r²SCAN_at_the_lower_cutoff_eV": [1.21, 1.28, 1.29, 1.48, 1.53, 1.66, 1.69, 2.4], "notes": ["r²SCAN's search also met a minimum 0.10 eV under the start, with the defect 2.8 Å away and 3 of the atoms moved by over 0.5 Å.", "In r²SCAN, HSE06, DD-PBE0, HISS and relaxed HSE06, another charge's lowest form lies under the top of every hop that was found, so it may sooner change its charge in a film that has free electrons. Doing so in place may take more."]}], "note_on_the_runs": "A run of rough relaxations has up to four, with the time of all and the steps of the longest.", "run_times": ["rough r²SCAN relaxations of a search, in our DFT code, 15 runs (181 atoms): 508 to 1,850 s each on 4 vCPUs (AMD EPYC, Intel Xeon).", "rough r²SCAN bands, with their saddles and descents, in our DFT code, 38 runs (181 atoms): 427 to 5,400 s each on 4 vCPUs (AMD EPYC, Intel Xeon).", "r²SCAN saddle search and single point, in our DFT code, 3 runs (181 atoms): 827 to 1,109 s each on 8 vCPUs (Intel Xeon).", "single points in HSE06, DD-PBE0, HISS, with the search for lower states, in our DFT code, 6 runs (181 atoms): 39 to 55 s each on one H100.", "HSE06 saddle search and single point, in our DFT code, 3 runs (181 atoms): 34 to 44 s each on one H100.", "r²SCAN relaxation and single point, in our DFT code, 3 runs (181 atoms): 619 to 692 s each on 8 vCPUs (Intel Xeon).", "HSE06 relaxation and single point, in our DFT code, 3 runs (181 atoms): 22 to 23 s each on one H100.", "the whole cell's rough r²SCAN force constants, by finite differences, in our DFT code, 5 runs (181 atoms): 211 to 247 s each on one H100."]}